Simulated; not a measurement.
{"series": "The size of Mo on a site of Ga in crystals with a gap, at the charge 0", "what_changes": "the host", "about": "These values are gathered from the members' own records, and the series may have further members that aren't given here. A pair of members is compared in the methods that have both. The methods disagree on it if two put it in opposite orders, each by more than any stated margin, and it's otherwise too close to tell if one is within that margin. Signs are counted likewise. A percentage is null where the mean size is within the margin. Agreement between methods doesn't show that they're right.", "quantities": [{"quantity": "the relaxation volume, in Å³", "methods_and_checks": ["Plane-wave PAW DFT, from supercells' stresses, with each method on its own lattice. Against measurements, and as a share of their mean size, HSE06 missed the volumes of 12 dopants in Si, Ge, GaAs and diamond by 20% on average, the pressure shifts of 16 levels in Si, Ge, GaAs and InP by 19%, and the traceless dipoles of 6 defects in Si and diamond by 26%, with every clear sign right. Most of those levels' shifts are largely the band's own. No other host was checked, and so no oxide or nitride."], "members": [{"member": "zinc-blende GaAs", "HSE06": 2.5, "DD-r²SCAN": 3.1, "r²SCAN": 3.0}, {"member": "zinc-blende GaP", "HSE06": 2.0, "DD-r²SCAN": 2.4, "r²SCAN": 2.2}], "agreement": {"margin": 0.7, "all methods": {"on_each_member's_sign": {"agree": 2, "disagree": 0}, "on_each_pair's_order": {"agree": 0, "disagree": 0, "too_close_to_tell": 1}}, "DD-r²SCAN against HSE06": {"on_each_member's_sign": {"agree": 2, "disagree": 0}, "on_each_pair's_order": {"agree": 0, "disagree": 0, "too_close_to_tell": 1}, "mean_difference": 0.5, "mean_absolute_difference_as_percent_of_the_mean_size": 22.2, "mean_absolute_difference_in_changes_between_members_as_percent_of_their_mean_size": null}, "r²SCAN against HSE06": {"on_each_member's_sign": {"agree": 2, "disagree": 0}, "on_each_pair's_order": {"agree": 0, "disagree": 0, "too_close_to_tell": 1}, "mean_difference": 0.35, "mean_absolute_difference_as_percent_of_the_mean_size": 15.6, "mean_absolute_difference_in_changes_between_members_as_percent_of_their_mean_size": null}}}]}